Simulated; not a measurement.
{"title": "B dissolved in Ru, between its sites and at its vacancies", "series": ["B in elemental metals, at vacancies", "B in elemental metals, between the sites", "Light impurities in Ru, at vacancies", "Light impurities in Ru, between the sites"], "method": "Plane-wave PAW DFT in VASP 6.6.1, in a neutral periodic cell of the ideal crystal, of fixed size, with no spin–orbit coupling. The supercells have no spin, though PBEsol tested the guest's main structures for a moment. The learned potentials PET-OMat-S 1.0 and PET-MAD-S 1.6 proposed structures and shaped the optimiser's steps, and give none of the values. r²SCAN relaxed them with quicker settings: a coarse 3×3×2 k-mesh, a smearing of 0.2 eV, a cutoff of 400 eV, and softer PAW datasets, some with fewer semicore shells. Those also gave the guest's force constants, by central differences with the host held still. Its final energies are single points at 500 eV, with the recommended or harder datasets, on a 6×6×5 mesh in the coarse mesh's density (Harris's energy), extrapolated from a smearing of 0.1 eV to none. For those each structure was given any symmetry that it had within 0.1 Å, and stretched to those datasets' lattice, which was relaxed at 800 eV. r²SCAN+rVV10, PBEsol and RPBE gave single points at those structures on the coarse mesh, stretched to each one's own lattice (for r²SCAN+rVV10 only to first order, by the pressure), and take r²SCAN's correction for the mesh and its force constants. Each relaxed its own gases and elements.", "search": "Each potential relaxed the guest from starts all over the crystal and within 2.8 Å of each vacancy, and shook the lowest forms. r²SCAN screened the unlike low ones by single points, and relaxed the likeliest. A lower form can be missed, and the guest meets no other defect or guest. Twenty random cases were searched again, harder and from another seed but with the same potentials. They gave no lower interstitial, and one trap that was 0.04 eV lower. ", "definitions": "A solution energy is that of putting one guest atom in the crystal, in the lowest form found, and is positive where that costs energy. It's static unless it has the zero-point energies, of the guest and the gas alone. At a vacancy the guest may take the empty site or lie beside it, and the removed atom joins the host. A binding energy is that gained when an interstitial guest meets a vacancy that is already there. A solubility is the guests per host atom in equilibrium with 1 bar of each named gas, for an ideal gas and guests that don't meet. Above about −2 it only says how far the guest's activity must fall for the solution to be dilute, and any compound that the guest forms with the host would cap it. Values at a temperature count the guest's own harmonic vibrations and its equivalent places, but not the host's vibrations, expansion, melting or changes of phase, which can be worth a decade or two. A relaxation volume is the defect's swelling of the crystal at a fixed shape: the rise in the cell's pressure times its volume, over the bulk modulus for an even scaling of the perfect crystal. A free crystal's can differ much where the crystal is anisotropic or its atoms shift under pressure, and a small one even in sign. The strain energy is roughly what the even swelling would release, and hasn't been taken off.", "known_errors": "The main method was set against measurements of B, C, N or O in metals, few of which are the metals of chips: 4 heats of solution were off by 35% on average (0.32 eV, at worst 0.76, and 1 too high), and their changes between hosts by 29%, with the right sign in 3 of the 3 large ones; 3 heats of solution under −2 eV were off by 3% on average (0.18 eV, at worst 0.25, and 2 too high), and their changes between hosts by 15%, with the right sign in 2 of the 2 large ones; 3 solubilities were off by 1.6 decades on average (at worst 1.6, and 1 too high). That missed our marks for the heats of solution. Any other quantity here is unchecked. In tests, a still finer mesh moved solution and binding energies by up to 0.07 eV (6%) in eight cases, harder datasets at 600 eV by up to 0.04 eV (1%) in six, and a self-consistent density moved five solution energies by up to 0.03 eV (1%). Seventeen metals' vacancies were within 3% of a second program's. The fine mesh's own correction can be 0.6 eV (20 to 60%), so the other methods, which borrow it, aren't wholly independent. The cell's size wasn't tested. Relaxation volumes come from the coarse mesh, and were up to 12% off for five interstitials, and probably about 20% for copper's vacancy, though one doubtful test gave 50%.", "host": {"name": "Ru", "structure": "hexagonal close-packed", "space_group": "P6_3/mmc (194)", "r²SCAN lattice constants, Å": [2.708, 2.708, 4.268], "r²SCAN bulk modulus, under a uniform stretch with no relaxation, GPa": 339, "supercell": "96 sites, about 11 Å or more from their images"}, "forms": {"as an interstitial": {"solution energy, eV": {"from α-rhombohedral B": {"static": {"r²SCAN": 0.97, "r²SCAN+rVV10": 1.02, "PBEsol": 1.03, "RPBE": 0.82}}, "from B₂H₆, leaving H₂": {"static": {"r²SCAN": 1.09, "r²SCAN+rVV10": 1.05, "PBEsol": 1.08, "RPBE": 0.96}, "with zero-point energies": {"r²SCAN": 0.78, "r²SCAN+rVV10": 0.74, "PBEsol": 0.78, "RPBE": 0.66}}}, "agreement": "r²SCAN, r²SCAN+rVV10, PBEsol and RPBE put the static solution energy from α-rhombohedral B from 0.82 to 1.03 eV, a spread of 22% of r²SCAN's value.", "log₁₀ of the solubility in this form": {"under B₂H₆ and H₂": {"100 °C": {"r²SCAN": -7.3, "r²SCAN+rVV10": -6.8, "PBEsol": -7.2, "RPBE": -5.7}, "400 °C": {"r²SCAN": -1.8, "r²SCAN+rVV10": -1.5, "PBEsol": -1.8, "RPBE": -1.0}, "800 °C": {"r²SCAN": 0.8, "r²SCAN+rVV10": 1.0, "PBEsol": 0.8, "RPBE": 1.3}}}, "r²SCAN's lowest form": {"form": "The guest lies 1.89 Å from the nearest site, which is one of Ru.", "guest's nearest atoms' distances, Å": {"Ru": [2.02, 2.02, 2.02, 2.02, 2.02, 2.02]}, "guest's Bader charge, e": -0.05, "guest's Bader volume, Å³": 5.6, "quanta of the guest's vibrations, meV": [83, 89, 89], "relaxation volume, Å³": 8.7, "strain energy of the fixed cell, eV": 0.06, "atoms around the guest (x y z from it, Å)": "Ru 0.00 1.68 -1.13; Ru -1.45 -0.84 -1.13; Ru 1.45 -0.84 -1.13; Ru -1.45 0.84 1.13; Ru 1.45 0.84 1.13; Ru 0.00 -1.68 1.13; Ru -2.73 1.58 -1.08; Ru 2.73 1.58 -1.08; Ru 0.00 -3.15 -1.08; Ru 0.00 3.15 1.08; Ru 2.73 -1.58 1.08; Ru -2.73 -1.58 1.08"}}, "at a vacancy": {"lone vacancy's formation energy, eV": {"r²SCAN": 2.8, "r²SCAN+rVV10": 2.97, "PBEsol": 3.03, "RPBE": 2.64}, "solution energy, with the making of the vacancy, eV": {"from α-rhombohedral B": {"static": {"r²SCAN": 2.0, "r²SCAN+rVV10": 2.05, "PBEsol": 1.99, "RPBE": 1.88}}, "from B₂H₆, leaving H₂": {"static": {"r²SCAN": 2.12, "r²SCAN+rVV10": 2.08, "PBEsol": 2.04, "RPBE": 2.02}, "with zero-point energies": {"r²SCAN": 1.73, "r²SCAN+rVV10": 1.69, "PBEsol": 1.65, "RPBE": 1.64}}}, "binding energy, eV": {"static": {"r²SCAN": 1.77, "r²SCAN+rVV10": 1.94, "PBEsol": 2.07, "RPBE": 1.58}, "with zero-point energies": {"r²SCAN": 1.85, "r²SCAN+rVV10": 2.02, "PBEsol": 2.16, "RPBE": 1.66}}, "agreement": "r²SCAN, r²SCAN+rVV10, PBEsol and RPBE put the static binding energy from 1.58 to 2.07 eV, a spread of 28% of r²SCAN's value.", "log₁₀ of the vacancies per host atom that would trap half of the guests": {"100 °C": {"r²SCAN": -26.2, "r²SCAN+rVV10": -28.5, "PBEsol": -30.3, "RPBE": -23.6}, "400 °C": {"r²SCAN": -15.3, "r²SCAN+rVV10": -16.6, "PBEsol": -17.6, "RPBE": -13.9}, "800 °C": {"r²SCAN": -10.3, "r²SCAN+rVV10": -11.1, "PBEsol": -11.8, "RPBE": -9.4}}, "log₁₀ of the solubility in this form, with vacancies in equilibrium": {"under B₂H₆ and H₂": {"100 °C": {"r²SCAN": -18.9, "r²SCAN+rVV10": -18.4, "PBEsol": -17.9, "RPBE": -17.7}, "400 °C": {"r²SCAN": -7.4, "r²SCAN+rVV10": -7.2, "PBEsol": -6.9, "RPBE": -6.8}, "800 °C": {"r²SCAN": -2.0, "r²SCAN+rVV10": -1.8, "PBEsol": -1.7, "RPBE": -1.6}}}, "in r²SCAN": {"form": "The guest is on a site of Ru, 0.64 Å from its centre.", "guest's nearest atoms' distances, Å": {"Ru": [2.2, 2.2, 2.39, 2.39, 2.54, 2.54, 2.78, 2.78]}, "guest's Bader charge, e": -0.13, "guest's Bader volume, Å³": 9.2, "quanta of the guest's vibrations, meV": [14, 34, 44], "relaxation volume, Å³": -3.2, "strain energy of the fixed cell, eV": 0.01, "atoms around the guest (x y z from it, Å)": "Ru 1.35 -1.73 0.09; Ru -1.35 -1.73 0.09; Ru 1.32 -0.12 -1.99; Ru -1.32 -0.12 -1.99; Ru 1.31 -0.12 2.17; Ru -1.31 -0.12 2.17; Ru 2.70 0.65 0.09; Ru -2.70 0.65 0.09; Ru 0.00 2.18 -2.03; Ru 0.00 2.18 2.21; Ru 0.00 -2.50 -2.05; Ru -1.35 2.99 0.09; Ru 1.35 2.99 0.09; Ru 0.00 -2.50 2.23"}}}, "run_times": ["a perfect crystal, relaxed in r²SCAN in VASP, 4 runs (2 to 12 atoms): 57 to 417 s each on 32 vCPUs (AMD EPYC, Intel Xeon).", "a perfect crystal, relaxed in PBEsol in VASP, 3 runs (2 to 12 atoms): 61 to 209 s each on 32 vCPUs (AMD EPYC, Intel Xeon).", "a perfect crystal, relaxed in RPBE in VASP, 3 runs (2 to 12 atoms): 104 to 324 s each on 32 vCPUs (AMD EPYC).", "a perfect crystal, relaxed in r²SCAN+rVV10 in VASP, 3 runs (2 to 12 atoms): 146 to 400 s each on 32 vCPUs (AMD EPYC, Intel Xeon).", "a reference gas, relaxed in r²SCAN in VASP, with its vibrations, 2 runs (2 to 8 atoms): 197 to 926 s each on 16 vCPUs (AMD EPYC).", "a reference gas, relaxed in PBEsol in VASP, with its vibrations, 2 runs (2 to 8 atoms): 195 to 347 s each on 16 vCPUs (AMD EPYC).", "a reference gas, relaxed in RPBE in VASP, with its vibrations, 2 runs (2 to 8 atoms): 90 to 338 s each on 16 vCPUs (AMD EPYC).", "a reference gas, relaxed in r²SCAN+rVV10 in VASP, with its vibrations, 2 runs (2 to 8 atoms): 550 to 2,376 s each on 16 vCPUs (AMD EPYC).", "single points in r²SCAN and r²SCAN+rVV10 in VASP, with Bader charges by critic2, and r²SCAN's levels on the fine mesh, 7 runs (95 to 97 atoms): 4,371 to 11,375 s each on 32 vCPUs (AMD EPYC, Intel Xeon).", "a PBEsol single point in VASP, on the coarse mesh, 7 runs (95 to 97 atoms): 1,315 to 2,554 s each on 16 vCPUs (AMD EPYC, Intel Xeon).", "a RPBE single point in VASP, on the coarse mesh, 7 runs (95 to 97 atoms): 2,048 to 2,924 s each on 16 vCPUs (AMD EPYC, Intel Xeon).", "a search for forms and paths with the learned potential PET-OMat-S 1.0, which only proposes structures (97 atoms): 307 s on 8 vCPUs (Intel Xeon).", "a search for forms and paths with the learned potential PET-MAD-S 1.6, which only proposes structures (97 atoms): 602 s on 8 vCPUs (Intel Xeon).", "the choice of the next runs, with any further paths from the learned potential PET-OMat-S 1.0, 5 runs: 2 s each on 4 vCPUs (AMD EPYC, Intel Xeon).", "a r²SCAN single point in VASP, to screen a proposed structure, 10 runs (96 to 97 atoms): 808 to 1,902 s each on 16 vCPUs (AMD EPYC, Intel Xeon).", "a r²SCAN relaxation in VASP, with the guest's force constants, 3 runs (96 to 97 atoms): 3,085 to 4,818 s each on 32 vCPUs (AMD EPYC).", "a r²SCAN search for a saddle in VASP, with the guest's force constants and a descent to its ends, 4 runs (97 atoms): 3,548 to 12,586 s each on 32 vCPUs (AMD EPYC, Intel Xeon).", "PBEsol single points in VASP, with and without spin, 3 runs (96 to 97 atoms): 2,953 to 3,921 s each on 16 vCPUs (AMD EPYC).", "a search for single sites' forms with the learned potential PET-MAD-S 1.6, which only proposes structures (95 atoms): 190 s on 4 vCPUs (AMD EPYC).", "a search for single sites' forms with the learned potential PET-OMat-S 1.0, which only proposes structures (95 atoms): 109 s on 4 vCPUs (AMD EPYC).", "a r²SCAN relaxation in VASP (95 atoms): 1,667 s on 32 vCPUs (AMD EPYC).", "a search for the guest's forms at a vacancy with the learned potential PET-OMat-S 1.0, which only proposes structures (96 atoms): 176 s on 8 vCPUs (AMD EPYC).", "a search for the guest's forms at a vacancy with the learned potential PET-MAD-S 1.6, which only proposes structures (96 atoms): 396 s on 8 vCPUs (AMD EPYC)."]}